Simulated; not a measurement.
{"formula": "Rb2RaCd2O4", "space_group": "C2/m", "property": "band gap", "method": {"name": "HSE06, without phonons or spin–orbit coupling, but for the values that name the coupling", "program": "dft", "known_error": "In our tests on 31 oxides and halides of Zn, Cd, Ga, In, Ge, Sn or Sb, HSE06's gap was nearly always narrower than the measured one, by 0.55 eV on average."}, "notes": ["The change that spin–orbit coupling makes to the gap is from HSE06 made self-consistent with it.", "Coordinates of k are in the reciprocal axes of the conventional cell.", "The remaining notes are on the crystal's structure and ground state.", "Nearly all the compounds of Ra from which the hull is built are copies of like elements' compounds, so a missing competing phase is likelier than usual."], "values": {"band_gap_eV": 2.49, "gap_type": "indirect", "valence_top_at": "zone-boundary point k = (0.5, 0.5, 0)", "conduction_bottom_at": "Γ", "least_direct_gap_eV": 2.6, "least_direct_gap_at": "Γ", "band_gap_with_spin_orbit_eV": 2.41, "least_direct_gap_with_spin_orbit_eV": 2.56}, "structure": {"cell": {"a": 13.142, "b": 3.951, "c": 9.651, "beta": 128.43}, "sites": [["Rb", "4i", 0.1752, 0, 0.7786], ["Ra", "2a", 0, 0, 0], ["Cd", "4i", 0.3686, 0, 0.623], ["O", "4i", 0.2214, 0, 0.3445], ["O", "4i", 0.4398, 0, 0.1409]], "relaxed_in": "r²SCAN", "starting_structure": "a guess, made by putting other elements into another crystal's structure, with its cell estimated from like compounds, by learned potentials and a fit to DFT's volumes"}, "ground_state": {"method": "r²SCAN", "program": "dft", "energy_above_hull_meV_per_atom": 12, "band_gap_eV": 1.59, "band_gap_with_spin_orbit_eV": 1.51, "magnetic_order": "none"}, "run_times": {"this_property": ["HSE06 single point with band energies (9 atoms, 60 k-points, bands at 3 k-points): 9 s on 16 vCPUs (AMD EPYC).", "HSE06 single point (9 atoms, 24 k-points): 5 s on 16 vCPUs (AMD EPYC).", "HSE06+SOC single point (9 atoms, 24 k-points): 2.4 min on 32 vCPUs (Intel Xeon).", "Together these used 79 vCPU-minutes."]}}